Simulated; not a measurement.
{"formula": "CuSbTe", "space_group": "Pnma", "property": "orbital make-up of the electronic states", "method": {"name": "r²SCAN+rVV10, with Löwdin's projections of the states", "program": "our DFT code", "known_error": "In our tests on 61 crystals, our DFT code and VASP agreed within 0.05 eV on a centre and 1 point on a share nine times in ten, but another choice of orbitals often changes a share by 10 to 60% of itself, and typically moves a centre by 0.1 eV, or by 0.3 for an early metal's d and 0.7 for a metal's p."}, "notes": ["Our DFT code projects the states on free atoms' orbitals, made orthogonal by Löwdin's method, and our own script averages over energy, so counts and shares are approximate.", "A shell's centre is the mean energy of the middle 80% of its filled states, over all its element's atoms, and its marks are the means around their 10% and 90% points. Its count includes its share of the bonds, so a formally empty shell has one too.", "Energies are from the Fermi level, and states are counted down to −12 eV, or −17 for Sb 5s, Sb 5p, Te 5s and Te 5p. A shell may have gaps between its marks, so its centre is a mean and needn't be a level. Weight in a distant band can pull a mark far out, and the centre too.", "Densities of states are of both spins, and are converged to about 5%, except beside narrow peaks and in dips. Those at the Fermi level are averaged over about 0.1 eV, so beside a steep edge they take in its tail.", "The rest of the states lies in shells that aren't named, such as most elements' outer s, or in no orbital, as between the atoms. Most metals' empty p shells aren't projected on, so their neighbours' counts and shares take in part of that weight.", "These states are calculated without spin–orbit coupling, which would split Sb 5p and Te 5p.", "The remaining notes are on the crystal's structure and ground state.", "r²SCAN+rVV10 puts Cu's and Ag's filled d levels too high, so such a compound's gap is typically 0.6 to 1.1 eV too narrow, and can close."], "values": {"filled_shells": {"Cu 3d": {"electrons_per_atom": 9.8, "centre_eV": -3.1, "lower_mark_eV": -4.2, "upper_mark_eV": -1.9}, "Sb 5s": {"electrons_per_atom": 1.8, "centre_eV": -10.12, "lower_mark_eV": -12.9, "upper_mark_eV": -4.9}, "Sb 5p": {"electrons_per_atom": 3.2, "centre_eV": -4.02, "lower_mark_eV": null, "upper_mark_eV": -1.6}, "Te 5s": {"electrons_per_atom": 1.8, "centre_eV": -12.18, "lower_mark_eV": -13.0, "upper_mark_eV": -7.6}, "Te 5p": {"electrons_per_atom": 4.5, "centre_eV": -3.75, "lower_mark_eV": -5.8, "upper_mark_eV": -1.3}}, "states_at_the_fermi_level_per_eV_per_atom": 0.033, "mean_states_per_eV_per_atom_in_ranges_from_the_fermi_level": {"−1.5 to 0 eV": 0.33, "−0.3 to 0 eV": 0.058, "0 to 0.3 eV": 0.053, "0 to 1.5 eV": 0.46}, "shares_at_the_fermi_level_percent": {"Te 5p": 37, "Sb 5p": 35, "Cu 3d": 16, "Te 5s": 3, "Sb 5s": 3, "the rest": 7}, "states_at_the_fermi_level_per_eV_per_atom_of_its_element": {"Cu 3d": 0.016, "Sb 5s": 0.003, "Sb 5p": 0.035, "Te 5s": 0.003, "Te 5p": 0.036}}, "structure": {"cell": {"a": 12.854, "b": 4.302, "c": 6.067}, "sites": [["Cu", "4c", 0.1763, 0.25, 0.0892], ["Sb", "4c", 0.0218, 0.25, 0.3492], ["Te", "4c", 0.3265, 0.25, 0.365]], "relaxed_in": "r²SCAN+rVV10", "starting_structure": "a guess, made by putting other elements into another crystal's structure, and relaxing or resizing it with learned potentials"}, "ground_state": {"method": "r²SCAN+rVV10", "program": "our DFT code", "energy_above_hull_meV_per_atom": 20, "magnetic_order": "none"}, "notes_on_the_results": {"notes": ["Part of Sb 5p lies far down, among the s bands, which pull its lower mark down to −8.1 eV, so that isn't given as a value.", "Within 1.5 eV of the Fermi level the density of states, per eV and atom and averaged over about 0.1 eV, is highest (0.84) at the lower end of that range. Within 1.5 eV of the Fermi level it is lowest (0.021) at +0.05 eV."]}, "run_times": {"this_property": ["Our DFT code, r²SCAN+rVV10 single point with density of states (12 atoms, 144 k-points, 825-point k-mesh for the density of states): 42 s on 16 vCPUs (AMD EPYC)."]}}